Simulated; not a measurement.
{"series": "Pairs of Hf on a site of Al with a defect on a site of Al in wurtzite AlN, at the charge 0", "what_changes": "the partner", "about": "These values are gathered from the members' own records, and the series may have further members that aren't given here. A pair of members is compared in the methods that have both. The methods disagree on it if two put it in opposite orders, each by more than any stated margin, and it's otherwise too close to tell if one is within that margin. Signs are counted likewise. A percentage is null where the mean size is within the margin. Agreement between methods doesn't show that they're right.", "quantities": [{"quantity": "the relaxation volume, in Å³", "methods_and_checks": ["Plane-wave PAW DFT, from supercells' stresses, with each method on its own lattice. Against measurements, and as a share of their mean size, HSE06 missed the volumes of 12 dopants in Si, Ge, GaAs and diamond by 20% on average, the pressure shifts of 16 levels in Si, Ge, GaAs and InP by 19%, and the traceless dipoles of 6 defects in Si and diamond by 26%, with every clear sign right. Most of those levels' shifts are largely the band's own. No other host was checked, and so no oxide or nitride."], "members": [{"member": "B on a site of Al", "HSE06": -1.6, "DD-r²SCAN": -1.4, "r²SCAN": -1.4}, {"member": "Be on a site of Al", "HSE06": 3.0, "DD-r²SCAN": 3.2, "r²SCAN": 3.0}, {"member": "Ca on a site of Al", "HSE06": 20.0, "DD-r²SCAN": 19.9, "r²SCAN": 19.9}, {"member": "Ga on a site of Al", "HSE06": 11.6, "DD-r²SCAN": 11.4, "r²SCAN": 11.5}, {"member": "Ge on a site of Al", "HSE06": 14.5, "DD-r²SCAN": 14.4, "r²SCAN": 14.6}, {"member": "Hf on a site of Al", "HSE06": 17.8, "DD-r²SCAN": 17.8, "r²SCAN": 17.7}, {"member": "Li on a site of Al", "HSE06": 10.4, "DD-r²SCAN": 10.4, "r²SCAN": 10.2}, {"member": "Mg on a site of Al", "HSE06": 12.1, "DD-r²SCAN": 12.0, "r²SCAN": 12.1, "HSEsol": 11.7}, {"member": "Sc on a site of Al", "HSE06": 16.6, "DD-r²SCAN": 16.7, "r²SCAN": 16.6}, {"member": "Si on a site of Al", "HSE06": 7.8, "DD-r²SCAN": 7.8, "r²SCAN": 8.0}, {"member": "Ti on a site of Al", "HSE06": 14.0, "DD-r²SCAN": 14.3, "r²SCAN": 13.7}, {"member": "Y on a site of Al", "HSE06": 22.2, "DD-r²SCAN": 22.3, "r²SCAN": 22.3}, {"member": "Zn on a site of Al", "HSE06": 11.5, "DD-r²SCAN": 11.4, "r²SCAN": 11.2}, {"member": "Zr on a site of Al", "HSE06": 17.5, "DD-r²SCAN": 17.8, "r²SCAN": 17.8}, {"member": "a vacancy of Al", "HSE06": 9.8, "DD-r²SCAN": 9.7, "r²SCAN": 9.5}], "agreement": {"margin": 0.7, "all methods": {"on_each_member's_sign": {"agree": 15, "disagree": 0}, "on_each_pair's_order": {"agree": 99, "disagree": 0, "too_close_to_tell": 6}}, "DD-r²SCAN against HSE06": {"on_each_member's_sign": {"agree": 15, "disagree": 0}, "on_each_pair's_order": {"agree": 99, "disagree": 0, "too_close_to_tell": 6}, "mean_difference": 0.0333, "mean_absolute_difference_as_percent_of_the_mean_size": 1.0, "mean_absolute_difference_in_changes_between_members_as_percent_of_their_mean_size": 2.6}, "r²SCAN against HSE06": {"on_each_member's_sign": {"agree": 15, "disagree": 0}, "on_each_pair's_order": {"agree": 99, "disagree": 0, "too_close_to_tell": 6}, "mean_difference": -0.0333, "mean_absolute_difference_as_percent_of_the_mean_size": 1.2, "mean_absolute_difference_in_changes_between_members_as_percent_of_their_mean_size": 3.1}}}]}